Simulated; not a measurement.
{"formula": "ScPtSi3", "space_group": "Cmmm", "property": "plasma frequency and Fermi velocity", "method": {"name": "r²SCAN", "program": "The DFT code and BoltzTraP2 26.3.1", "known_error": "In our tests on 28 metals, its plasma frequencies missed the measured ones by 13% in the median and were mostly too high, most of all in the magnets Fe and FeSn, at 1.7 and 2.6 times the measured."}, "notes": ["BoltzTraP2 interpolated the bands from 1416 irreducible k-points. The sums over the Fermi surface are at 300 K, without spin–orbit coupling. The plasma frequency is Drude's, unscreened. All electrons are taken to have one mean free path λ, which isn't calculated. Correlations that make electrons heavier are left out."], "values": {"plasma_frequency_eV": 4.08, "rms_fermi_velocity_1e5_m_per_s": 6.6, "resistivity_times_mean_free_path_1e-16_ohm_m2": 20.7, "lowest_plasma_frequency_eV": 2.48, "highest_plasma_frequency_eV": 4.71, "resistivity_times_mean_free_path_along_best_axis_1e-16_ohm_m2": 15.2, "resistivity_times_mean_free_path_along_worst_axis_1e-16_ohm_m2": 51.6}, "structure": {"cell": {"a": 4.004, "b": 21.344, "c": 3.955}, "sites": [["Sc", "4i", 0, 0.1734, 0], ["Pt", "4j", 0, 0.3858, 0.5], ["Si", "4i", 0, 0.4458, 0], ["Si", "4j", 0, 0.0546, 0.5], ["Si", "4j", 0, 0.2775, 0.5]], "relaxed_in": "r²SCAN", "starting_structure": "a guess, made by putting other elements into another crystal's structure, and relaxing or resizing it with learned potentials"}, "ground_state": {"method": "r²SCAN", "program": "dft", "energy_above_hull_meV_per_atom": 91, "magnetic_order": "none"}, "notes_on_the_results": {"notes": ["The plasma frequency is 4.71 eV along c, 4.65 along a and 2.48 along b, with a root mean square of 4.08. On their own k-mesh, these sums have 0.25 states per eV and atom at the Fermi level.", "The resistivity times λ is 15.2 × 10⁻¹⁶ Ω m² along c, 16.7 along a and 51.6 along b, with a harmonic mean of 20.7."]}, "run_times": {"this_property": ["r²SCAN single point with band energies, 7 runs (10 atoms, 256 k-points): from 9 s (bands at 96 k-points) to 24 s (bands at 1,416 k-points) on 16 vCPUs (AMD EPYC), summing to 97 s.", "BoltzTraP2, band interpolation and Boltzmann transport, 4 runs (10 atoms, 5 bands): from 4 s (96 irreducible k-points) to 13 s (1,416 irreducible k-points) on 4 vCPUs (AMD EPYC), summing to 29 s.", "Together these used 28 vCPU-minutes."]}}